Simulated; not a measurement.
{"series": "Pairs of P on a site of In with a defect on a site of In in zinc-blende InP, at the charge -1", "what_changes": "the partner", "about": "These values are gathered from the members' own records, and the series may have further members that aren't given here. A pair of members is compared in the methods that have both. The methods disagree on it if two put it in opposite orders, each by more than any stated margin, and it's otherwise too close to tell if one is within that margin. Signs are counted likewise. A percentage is null where the mean size is within the margin. Agreement between methods doesn't show that they're right.", "quantities": [{"quantity": "the relaxation volume with the Fermi level tied to the valence band's edge, in Å³", "methods_and_checks": ["Plane-wave PAW DFT, from supercells' stresses, with each method on its own lattice. Against measurements, and as a share of their mean size, HSE06 missed the volumes of 12 dopants in Si, Ge, GaAs and diamond by 20% on average, the pressure shifts of 16 levels in Si, Ge, GaAs and InP by 19%, and the traceless dipoles of 6 defects in Si and diamond by 26%, with every clear sign right. Most of those levels' shifts are largely the band's own. No other host was checked, and so no oxide or nitride."], "members": [{"member": "Be on a site of In", "HSE06": -33.5, "DD-r²SCAN": -32.5, "r²SCAN": -33.1}, {"member": "Cd on a site of In", "HSE06": -12.3, "DD-r²SCAN": -12.2, "r²SCAN": -12.6}, {"member": "Mg on a site of In", "HSE06": -14.8, "DD-r²SCAN": -14.4, "r²SCAN": -14.8}, {"member": "a vacancy of In", "HSE06": -37.4, "DD-r²SCAN": -37.2, "r²SCAN": -38.0}], "agreement": {"margin": 0.7, "all methods": {"on_each_member's_sign": {"agree": 4, "disagree": 0}, "on_each_pair's_order": {"agree": 6, "disagree": 0}}, "DD-r²SCAN against HSE06": {"on_each_member's_sign": {"agree": 4, "disagree": 0}, "on_each_pair's_order": {"agree": 6, "disagree": 0}, "mean_difference": 0.425, "mean_absolute_difference_as_percent_of_the_mean_size": 1.7, "mean_absolute_difference_in_changes_between_members_as_percent_of_their_mean_size": 3.1}, "r²SCAN against HSE06": {"on_each_member's_sign": {"agree": 4, "disagree": 0}, "on_each_pair's_order": {"agree": 6, "disagree": 0}, "mean_difference": -0.125, "mean_absolute_difference_as_percent_of_the_mean_size": 1.3, "mean_absolute_difference_in_changes_between_members_as_percent_of_their_mean_size": 3.5}}}]}